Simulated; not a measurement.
{"formula": "ThNiAl4Si2", "space_group": "P4/mmm", "property": "plasma frequency and Fermi velocity", "method": {"name": "r²SCAN", "program": "The DFT code and BoltzTraP2 26.3.1", "known_error": "In our tests on 28 metals, its plasma frequencies missed the measured ones by 13% in the median and were mostly too high, most of all in the magnets Fe and FeSn, at 1.7 and 2.6 times the measured."}, "notes": ["BoltzTraP2 interpolated the bands from 918 irreducible k-points. The sums over the Fermi surface are at 300 K, without spin–orbit coupling. The plasma frequency is Drude's, unscreened. All electrons are taken to have one mean free path λ, which isn't calculated. Correlations that make electrons heavier are left out."], "structure": {"cell": {"a": 4.053, "c": 8.351}, "sites": [["Th", "1a", 0, 0, 0], ["Ni", "1b", 0, 0, 0.5], ["Al", "4i", 0, 0.5, 0.3417], ["Si", "2h", 0.5, 0.5, 0.1489]], "relaxed_in": "r²SCAN", "starting_structure": "a guess, made by putting other elements into another crystal's structure, and relaxing or resizing it with learned potentials"}, "values": {"plasma_frequency_eV": 4.57, "rms_fermi_velocity_1e5_m_per_s": 5.49, "resistivity_times_mean_free_path_1e-16_ohm_m2": 13.6, "lowest_plasma_frequency_eV": 4.04, "highest_plasma_frequency_eV": 5.49, "resistivity_times_mean_free_path_along_best_axis_1e-16_ohm_m2": 9.47, "resistivity_times_mean_free_path_along_worst_axis_1e-16_ohm_m2": 17.4}, "ground_state": {"method": "r²SCAN", "program": "dft", "energy_above_hull_meV_per_atom": 1, "magnetic_order": "none"}, "notes_on_the_results": {"notes": ["The plasma frequency is 4.04 eV in the ab plane and 5.49 along c, with a root mean square of 4.57. On their own k-mesh, these sums have 0.46 states per eV and atom at the Fermi level.", "The resistivity times λ is 17.4 × 10⁻¹⁶ Ω m² in the ab plane and 9.47 along c, with a harmonic mean of 13.6."]}, "run_times": {"this_property": ["r²SCAN single point with band energies, 2 runs (8 atoms, 300 k-points): 14 s (bands at 65 k-points) and 16 s (bands at 147 k-points) on 4 vCPUs (Intel Xeon).", "r²SCAN single point with band energies, 5 runs (8 atoms, 300 k-points): from 6 s (bands at 360 k-points) to 13 s (bands at 918 k-points) on 16 vCPUs (Intel Xeon), summing to 50 s.", "BoltzTraP2, band interpolation and Boltzmann transport, 4 runs (8 atoms, 4 bands): from 5 s (65 irreducible k-points) to 9 s (918 irreducible k-points) on 4 vCPUs (AMD EPYC), summing to 26 s.", "Together these used 17 vCPU-minutes."]}}